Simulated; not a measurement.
{"reaction": "WBr5 + Al(CH3)3 → W(CH3)Br4 + Al(CH3)2Br", "what": "Exchange of ligands in the gas: Br on W changes places with CH3 on the Al of Al(CH3)3.", "about": "One reaction of two uncharged molecules in the gas. The first is a precursor for atomic layer or chemical vapour deposition, a fragment of one or the product of its earlier exchanges, and the other a co-reactant, etchant, by-product or radical that it may meet. Such reactions run where doses overlap, and are only analogues of those on a surface. The reaction was listed by rule, so the same pair may react faster in another way, and its molecules may never have been made. Each is taken as a monomer, though some, such as BH3 and many of Al's, dimerise. Formulas show which atoms are joined, and no multiple bonds.", "method": {"program": "PySCF 2.15.1, in Gaussian basis sets with density fitting. Elements beyond Kr have scalar-relativistic core potentials, and lighter ones no relativity.", "search": "The learned potential OrbMol-v2 searched each molecule's shapes, conformers and spins. It sought the path from random guesses with the bonds half made, and by drawing the free molecules together, and followed each saddle down on both sides. Isomers of one complex are taken to interconvert freely.", "structures": "The lowest few forms of each molecule and the lowest path's saddles were relaxed in ωB97X-D3(BJ), in def2-TZVP with def2-SVP on C and H. So were that path's intermediates, and the reactants' complex and the deepest one where the potential binds them by over 34 kJ/mol, in one whole spin. That functional also gave the harmonic vibrations (by finite differences), the dipoles, the Mayer bond orders and the Hirshfeld charges, whose free atoms are spherical, spin-restricted Hartree–Fock ones. A structure that is marked as repeated is ωB97X-V's instead, as are its vibrations.", "energies": "Single points on those structures in def2-TZVPD, with no counterpoise correction. ωB97M-V is the main method, and each molecule has the spin that is lowest in it. Open shells are unrestricted, and so is a singlet saddle, pair's complex or molecule with a partly filled d shell, where ωB97X-D3(BJ) finds that lower. Those states were tested for stability only in that functional, from which the others start. The d⁰ molecules of Cr, Ru and Os were tested too, unless a doubt says otherwise, but are taken as open shells only where all four functionals prefer that by 8 kJ/mol or more, since exact exchange favours it. Other singlet molecules are restricted and untested. r²SCAN has no exact exchange, and usually puts barriers too low. Spin–orbit coupling is left out, but for the levels of free O, OH and halogen atoms, which are from separate first-order PBE0 runs in our DFT code.", "thermal_terms": "Ideal gases at 1 bar, of rigid rotors with unscaled harmonic vibrations, each in one conformer. The entropy of modes under about 100 cm⁻¹ is damped by Grimme's formula. All the methods share these terms.", "rates": "Transition-state theory from the free reactants over each saddle, with Eckart's tunnelling. That is in series with their meeting, as hard spheres 5 Å across, and with the products' parting, by detailed balance with such a meeting (or for a single product, with its falling apart at kT/h). They're forward rates, in the limit of high pressure, with any complex in a steady state. An error of 10 kJ/mol changes one eightfold at 300 °C. The shared entropies' error can be tenfold too, and isn't in the spread."}, "known_errors": ["Against measurements on small molecules, ωB97M-V missed three of our five marks. Its reaction enthalpies are off by 7 kJ/mol on average (8%) in 27 cases with no transition metal, which passed, and by 20 (24%) in 14 with one, which missed. Its 16 rates of abstraction are off threefold on average, which passed. Its 12 other rates are off twentyfold, and their changes between like cases by 106%, which missed. The worst are its only two of transition metals: Ti(NMe2)4 with NH3 is ten million times too slow, for no known reason, and Fe(CO)4 with H2, which changes spin, 20,000 times too fast. Its 20 activation energies are off by 7 kJ/mol (42%), which missed. In that order CCSD(T), which lacks that Ti case, is off by 6%, 16%, elevenfold, eightfold and 21%. Four more cases have no calculated rate. Nearly all the rates are of silanes and germanes, and none is of Mo, W, Ru, Rh or Ir, nor of an exchange between centres, a silylation, an addition to an oxo or a transfer of O.", "In 47 random cases with a rate, most of them small, a separate search from other random starts gave one over ten times higher in 1 (2%), by 300,000 times, and over ten times lower in 2.", "DFT refines only the potential's lowest saddle for a stage, unless that fails. "], "molecules": {"WBr5": {"spin": "doublet", "reacting_bonds": ["W–Br 2.39 Å, order 1.20"], "charges_e": ["W +0.39"], "dipole_D": 1.19, "symmetry_number": 2}, "Al(CH3)3": {"spin": "singlet", "reacting_bonds": ["Al–C 1.96 Å, order 1.05"], "dipole_D": 0.01, "symmetry_number": 6}, "W(CH3)Br4": {"spin": "doublet", "reacting_bonds": ["W–C 2.09 Å, order 1.12"], "charges_e": ["W +0.44"], "dipole_D": 1.63, "symmetry_number": 2}, "Al(CH3)2Br": {"spin": "singlet", "reacting_bonds": ["Al–Br 2.27 Å, order 1.12"], "charges_e": ["Al +0.55"], "dipole_D": 2.3, "symmetry_number": 2}}, "reaction_enthalpy_at_298_K_kJ_mol": {"ωB97M-V": -77.8, "PW6B95-D3(BJ)": -66.5, "PBE0-D3(BJ)": -70.3, "r²SCAN-D4": -69.1, "range": "11.3 kJ/mol, 16% of their mean size", "signs": "agree"}, "of_which_zero_point_kJ_mol": 3.8, "reaction_entropy_at_298_K_J_mol_K": 4.8, "ωB97M-V_reaction_free_energy_at_1_bar_kJ_mol": {"100 °C": -80.0, "200 °C": -81.0, "300 °C": -82.2, "400 °C": -83.3}, "paths": [{"whole_spin": "doublet", "tries": 64, "path": "The lowest found. A lower one may exist.", "stages": [{"repeated": "So it was repeated in ωB97X-V, which gave any structure and vibrations here.", "saddle_between": "the reactants' complex and an intermediate with both the old and the new bonds, by descents in DFT", "imaginary_mode_cm-1": "56i", "enthalpy_over_the_free_reactants_at_298_K_kJ_mol": {"ωB97M-V": -34.7, "PW6B95-D3(BJ)": -41.5, "PBE0-D3(BJ)": -37.4, "r²SCAN-D4": -36.5, "range": "6.8 kJ/mol, 18% of their mean size", "signs": "agree"}, "of_which_zero_point_kJ_mol": 2.8, "entropy_at_298_K_J_mol_K": -185.6, "parting": ["W–Br 2.53 Å, order 0.87", "Al–C 1.99 Å, order 0.97"], "forming": ["W–C 3.51 Å, order 0.12", "Al–Br 2.78 Å, order 0.24"], "charge_on_the_first_reactants_atoms_e": 0.25, "spin_on_them": 0.99, "structure_Å": "W 0.00 0.00 0.00; Br -1.55 -0.84 -1.58; Br 1.93 -0.86 -1.23; Br 0.56 2.24 -0.62; Br -1.90 0.94 1.38; Br 0.32 -1.64 1.71; Al -0.26 1.99 3.36; C 1.57 1.71 2.64; H 2.22 1.53 3.52; H 1.81 0.86 1.96; H 1.95 2.62 2.14; C -0.96 3.82 3.25; H -2.04 3.88 3.49; H -0.82 4.26 2.24; H -0.44 4.48 3.96; C -0.85 0.76 4.77; H -1.94 0.83 4.97; H -0.63 -0.30 4.55; H -0.34 1.00 5.73"}], "lowest_complexes_found": [{"what": "the products' complex", "enthalpy_over_the_free_reactants_at_298_K_kJ_mol": {"ωB97M-V": -154.6, "PW6B95-D3(BJ)": -149.6, "PBE0-D3(BJ)": -146.6, "r²SCAN-D4": -131.6, "range": "23.0 kJ/mol, 16% of their mean size", "signs": "agree"}, "entropy_at_298_K_J_mol_K": -192.9, "parting": ["W–Br 2.68 Å, order 0.58", "Al–C 3.68 Å, order 0.00"], "forming": ["W–C 2.13 Å, order 1.13", "Al–Br 2.44 Å, order 0.61"], "other_bonds_between_the_two": ["Br–Al 2.47 Å, order 0.56"], "charge_on_the_first_reactants_atoms_e": 0.06, "spin_on_them": 1.0}, {"what": "the reactants' complex", "enthalpy_over_the_free_reactants_at_298_K_kJ_mol": {"ωB97M-V": -33.2, "PW6B95-D3(BJ)": -38.1, "PBE0-D3(BJ)": -36.9, "r²SCAN-D4": -33.7, "range": "4.9 kJ/mol, 14% of their mean size", "signs": "agree"}, "entropy_at_298_K_J_mol_K": -164.4, "parting": ["W–Br 2.49 Å, order 0.89", "Al–C 1.97 Å, order 1.03"], "forming": ["W–C 4.05 Å, order 0.02", "Al–Br 2.71 Å, order 0.28"], "charge_on_the_first_reactants_atoms_e": 0.29, "spin_on_them": 0.99}]}], "rates": {"°C": [100, 200, 300, 400], "log10_rate_constant_cm3_per_molecule_and_s": {"ωB97M-V": [-11.3, -12.1, -12.6, -13.0], "PW6B95-D3(BJ)": [-10.4, -11.4, -12.0, -12.4], "PBE0-D3(BJ)": [-10.9, -11.8, -12.4, -12.8], "r²SCAN-D4": [-11.0, -11.9, -12.5, -12.8], "range": [0.9, 0.7, 0.6, 0.6]}, "ωB97M-V_log10_chance_per_collision": [-1.7, -2.6, -3.2, -3.5], "ωB97M-V_limited_at_300_°C_by": "a saddle", "ωB97M-V_tunnelling_factor_at_the_highest_saddle": [1.0, 1.0, 1.0, 1.0]}, "doubts": ["An open 5d shell has strong spin–orbit coupling, which is left out, and can move these energies by tens of kJ/mol.", "Some of these results are doubtful; see the notes after them."], "notes_on_the_results": {"doubts": ["In DFT the doublet path stops at an intermediate, and the rest of the way wasn't followed, so a higher saddle may have been missed.", "Its highest saddle lies below the free reactants in electronic energy, where transition-state theory overstates the rate."]}, "run_times": ["search over shapes, conformers and spins, with the learned potential OrbMol-v2, 4 runs (6 to 13 atoms): 16 to 26 s each on 4 vCPUs (AMD EPYC, Intel Xeon).", "ωB97X-D3(BJ) relaxations and vibrations, and single points in four functionals, in PySCF (6 atoms): 6,955 s on 16 vCPUs (AMD EPYC).", "ωB97X-D3(BJ) relaxations and vibrations, and single points in four functionals, in PySCF, 2 runs (10 to 13 atoms): 243 to 320 s each on 4 vCPUs (AMD EPYC).", "ωB97X-D3(BJ) relaxations and vibrations, and single points in four functionals, in PySCF (9 atoms): 2,945 s on 8 vCPUs (AMD EPYC).", "search for a reaction's path, with the learned potential OrbMol-v2 (19 atoms): 846 s on 16 vCPUs (AMD EPYC).", "ωB97X-D3(BJ) single points along a path, and a saddle search from its top, in PySCF (19 atoms): 27,699 s on 16 vCPUs (AMD EPYC).", "ωB97X-V single points along a path, and a saddle search from its top, in PySCF (19 atoms): 38,459 s on 32 vCPUs (Intel Xeon).", "ωB97X-D3(BJ) relaxation of a complex, its vibrations, and single points in four functionals, in PySCF, 2 runs (19 atoms): 11,672 to 12,438 s each on 16 vCPUs (AMD EPYC)."]}